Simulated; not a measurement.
{"material": "P-6m2 WC(10-10) on P4₂/mnm MgF₂(100)", "family": "metals on semiconductors and insulators", "design": {"substrate": "MgF2", "film": "WC", "fit": 1}, "method": "One abrupt interface between two stoichiometric slabs in vacuum, at 0 K, with the film strained to the substrate. Indices are on the axes of each space group's standard setting. Each crystal was relaxed beforehand in r²SCAN+rVV10 in VASP. The learned potential PET-MAD ranked its faces and endings, and with D3 chose the arrangement, and but for magnetic metals and some other magnets set the film's thinning and inner displacements and each slab's far face, which DFT holds as they are. r²SCAN+rVV10 in our DFT code (PAW, 480 eV, dipole correction) relaxed up to 6 Å on each side of the interface, and the same atoms of each slab alone, for up to three pairs of endings. The values are those of the pair with the highest work of separation less the cost of its two cuts, which is the potential's less what the bare slabs gain in DFT. Band edges are those of the unstrained bulk crystals in HSE06, plus any spin–orbit shift from r²SCAN in VASP, lined up by the atoms' potentials in each slab's middle, and followed to the interface along any field there.", "check_against_measurements": {"summary": "The barriers were compared with published measurements on 249 pairs, whatever face was measured and with a pair's two barriers related by its measured gap, and were 0.45 eV off for electrons and 0.53 for holes (root mean square), with the largest misses on wide gaps. Their differences between two substrates under one metal beat predicting none, though for electrons only narrowly without the gaps of over 5 eV, but those between two metals on one substrate didn't: they were 0.44 eV off against 0.38, though 70% of those measured at 0.2 eV or more had the right sign. The works were compared with those of 62 pairs, mostly from liquid drops on ceramics or glass and then raised by 28% (the median by which the solid metals' calculated surface energies exceed their liquids' measured surface tensions), and were 0.76 J/m² too high on average, most of all on nitrides, SiC and diamond, and their differences were worse than predicting none (1.04 against 0.54 J/m²). The dipole is unchecked. Where two metals' barriers were calculated to differ by 0.65 eV or more, the measured difference was typically a third of that, so a ranking of metals is the calculation's, and may not hold in real contacts. The 25 electron barriers that were calculated at 0.6 eV or less, with 1.5 eV or more for holes, were 0.5 eV too low on average. About a fifth of the library was added after this comparison: most of its magnets, ordered alloys and semimetals, every crystal of over 24 atoms, and those with Pr, Nd or a noble gas. Eleven electron barriers with those metals, seven of them Cr's, were then 0.77 eV off, or 0.43 without Cr on BN, which was 2.2 eV too low. Three more were stopped unfinished.", "properties": {"electron barrier": {"bar": "missed, with an error in a change of substrate of 0.63 eV, against a bar of 0.40 and 1.31 for predicting no change", "least_change_taken_as_resolved": "0.65 eV"}, "hole barrier": {"bar": "missed, with an error in a change of substrate of 0.80 eV, against a bar of 0.40 and 1.71 for predicting no change", "least_change_taken_as_resolved": "0.8 eV"}}, "failed": {"a barrier's change between two metals on one substrate": "an error of 0.44 eV, against a bar of 0.40 and 0.38 for predicting no change", "work of separation": "an error in a change of 1.04 J/m², against a bar of 0.45 and 0.54 for predicting no change"}}, "known_limit": "Against measurements of liquid metals on crystals with a gap, this method's works of separation did worse than predicting no change. They are those of ideal, clean faces, and can be many times the measured ones, above all on diamond, SiC and nitrides.", "warnings": ["Nothing tests how far the two crystals would react in time, or whether this interface could be grown. Other faces, endings or oxygen contents can give very different values."], "substrate": {"formula": "MgF2", "space_group": "P4_2/mnm", "lattice_lengths_A": [4.586, 4.586, 3.027], "face": "(100)", "cells_in_the_ending": 1, "outer_planes_before_relaxing": "F, Mg at 0.9 Å, F at 1.8 Å, F at 2.3 Å", "on_the_relaxed_bare_face": "each element's outermost atom lies at a depth of 0.0 Å for F and 1.0 Å for Mg", "hse06_gap_eV": 9.63, "r2scan_rvv10_gap_without_spin_orbit_coupling_eV": 8.14, "spin_orbit_coupling_included": false, "bare_ionisation_energy_eV": 11.62, "bare_electron_affinity_eV": 1.98}, "film": {"formula": "WC", "space_group": "P-6m2", "lattice_lengths_A": [2.905, 2.905, 2.833], "face": "(10-10)", "cells_in_the_ending": 1, "outer_planes_before_relaxing": "C, W at 0.8 Å, C at 2.5 Å", "on_the_relaxed_bare_face": "each element's outermost atom lies at a depth of 0.0 Å for C and 0.6 Å for W", "note": "The lattice lengths are the unstrained crystal's, and the bare levels the strained film's.", "bare_work_function_eV": 5.46}, "fit": "10 cells of WC(10-10) on 6 of MgF₂(100), with [1-21-9] along [001], in 83.3 Å² and 244 atoms; the film is strained by +1.5% and −0.3% in the plane and −0.3% along its normal", "values": {"electron_barrier_eV": 3.42, "hole_barrier_eV": 6.21, "work_of_separation_J_per_m2": 0.26, "shortest_distance_across_A": 2.82, "interface_dipole_eV": 0.05}, "standard_errors": {}, "definitions": {"electron_barrier_eV": "The substrate's conduction edge less the Fermi level.", "hole_barrier_eV": "The Fermi level less the substrate's valence edge.", "work_of_separation_J_per_m2": "The energy to part the interface into two relaxed slabs, with the film still strained.", "shortest_distance_across_A": "The shortest distance between an atom of the substrate and one of the film.", "interface_dipole_eV": "How far joining raises the film's levels against the substrate's, from where a common vacuum level puts them."}, "search": ["the learned potential PET-MAD, with D3's dispersion, relaxed 32 placings, and has a work of separation of 0.10 J/m² for this one", "MgF₂ ends, before relaxing and in one cell of its face, in F, Mg at 0.9 Å, F at 1.8 Å, F at 2.3 Å", "WC ends, before relaxing and in one cell of its face, in C, W at 0.8 Å, C at 2.5 Å"], "other_endings": [], "bonding": "shortest distance across 2.82 Å (C–F, the film's atom first); contacts within 1.17 times their covalent radii and 0.7 Å of both atoms' shortest: none", "structure": {"cell_A": [[9.08, 0.0, 0.0], [0.0, 9.173, 0.0], [0.0, 0.0, 44.8]], "symbols": "F Mg F F Mg F F Mg F F Mg F F Mg F F Mg F F Mg F F Mg F F Mg F F Mg F F Mg F F Mg F F Mg F F Mg F F Mg F F Mg F F Mg F F Mg F F Mg F F Mg F F Mg F F Mg F F Mg F F Mg F F Mg F F Mg F F Mg F F Mg F F Mg F F Mg F F Mg F F Mg F F Mg F F Mg F F Mg F F Mg F F Mg F F Mg F F Mg F F Mg F F Mg F F Mg F F Mg F F Mg F F Mg F F Mg F F Mg F F Mg F W C W C W C W C W C W C W C W C W C W C W C W C W C W C W C W C W C W C W C W C W C W C W C W C W C W C W C W C W C W C W C W C W C W C W C W C W C W C W C W C W C W C W C W C W C W C W C W C W C W C", "substrate_atoms": 144, "positions_from_the_learned_potential_A": [[9.08, 1.64, 6.7], [1.51, 2.24, 7.68], [9.08, 3.31, 8.53], [1.51, 0.95, 9.14], [9.08, 0.0, 10.02], [1.51, 3.66, 10.91], [0.0, 1.37, 11.43], [1.51, 2.29, 12.33], [0.0, 3.2, 13.23], [1.51, 0.9, 13.72], [0.0, 0.0, 14.62], [1.51, 3.68, 15.53], [0.0, 1.39, 16.01], [1.51, 2.29, 16.92], [0.0, 3.2, 17.82], [1.51, 0.9, 18.3], [0.0, 0.0, 19.21], [1.51, 3.66, 20.11], [9.08, 1.36, 20.65], [1.51, 2.3, 21.52], [9.08, 3.26, 22.4], [1.52, 1.03, 23.02], [0.01, 9.11, 23.82], [1.49, 3.93, 24.82], [9.08, 6.22, 6.7], [1.51, 6.82, 7.68], [9.08, 7.89, 8.53], [1.51, 5.54, 9.14], [9.08, 4.59, 10.02], [1.51, 8.25, 10.91], [0.0, 5.96, 11.43], [1.51, 6.88, 12.33], [0.0, 7.78, 13.23], [1.51, 5.49, 13.72], [0.0, 4.59, 14.62], [1.51, 8.27, 15.53], [0.0, 5.97, 16.01], [1.51, 6.88, 16.92], [0.0, 7.78, 17.82], [1.51, 5.49, 18.3], [0.0, 4.59, 19.21], [1.51, 8.25, 20.1], [9.08, 5.93, 20.65], [1.51, 6.88, 21.5], [0.0, 7.84, 22.36], [1.5, 5.62, 23.02], [9.06, 4.54, 23.85], [1.53, 8.47, 24.78], [3.03, 1.64, 6.7], [4.54, 2.24, 7.68], [3.03, 3.31, 8.53], [4.54, 0.95, 9.14], [3.03, 0.0, 10.02], [4.54, 3.66, 10.91], [3.03, 1.37, 11.43], [4.54, 2.29, 12.33], [3.03, 3.2, 13.23], [4.54, 0.9, 13.72], [3.03, 0.0, 14.62], [4.54, 3.68, 15.53], [3.03, 1.39, 16.01], [4.54, 2.29, 16.92], [3.03, 3.2, 17.82], [4.54, 0.9, 18.3], [3.03, 0.0, 19.21], [4.54, 3.66, 20.12], [3.03, 1.35, 20.66], [4.54, 2.3, 21.53], [3.02, 3.25, 22.41], [4.55, 1.04, 23.07], [3.04, 9.1, 23.83], [4.52, 3.96, 24.83], [3.03, 6.22, 6.7], [4.54, 6.82, 7.68], [3.03, 7.89, 8.53], [4.54, 5.54, 9.14], [3.03, 4.59, 10.02], [4.54, 8.25, 10.91], [3.03, 5.96, 11.43], [4.54, 6.88, 12.33], [3.03, 7.78, 13.23], [4.54, 5.49, 13.72], [3.03, 4.59, 14.62], [4.54, 8.27, 15.53], [3.03, 5.97, 16.01], [4.54, 6.88, 16.92], [3.03, 7.78, 17.82], [4.54, 5.49, 18.3], [3.03, 4.59, 19.21], [4.54, 8.25, 20.1], [3.02, 5.94, 20.64], [4.54, 6.88, 21.5], [3.02, 7.85, 22.36], [4.53, 5.61, 23.01], [3.01, 4.56, 23.86], [4.55, 8.34, 24.7], [6.05, 1.64, 6.7], [7.57, 2.24, 7.68], [6.05, 3.31, 8.53], [7.57, 0.95, 9.14], [6.05, 0.0, 10.02], [7.57, 3.66, 10.91], [6.05, 1.37, 11.43], [7.57, 2.29, 12.33], [6.05, 3.2, 13.23], [7.57, 0.9, 13.72], [6.05, 0.0, 14.62], [7.57, 3.68, 15.53], [6.05, 1.39, 16.01], [7.57, 2.29, 16.92], [6.05, 3.2, 17.82], [7.57, 0.9, 18.3], [6.05, 0.0, 19.21], [7.57, 3.66, 20.11], [6.05, 1.35, 20.66], [7.56, 2.3, 21.53], [6.05, 3.26, 22.4], [7.57, 1.03, 23.04], [6.07, 9.08, 23.82], [7.54, 3.87, 24.79], [6.05, 6.22, 6.7], [7.57, 6.82, 7.68], [6.05, 7.89, 8.53], [7.57, 5.54, 9.14], [6.05, 4.59, 10.02], [7.57, 8.25, 10.91], [6.05, 5.96, 11.43], [7.57, 6.88, 12.33], [6.05, 7.78, 13.23], [7.57, 5.49, 13.72], [6.05, 4.59, 14.62], [7.57, 8.27, 15.53], [6.05, 5.97, 16.01], [7.57, 6.88, 16.92], [6.05, 7.78, 17.82], [7.57, 5.49, 18.3], [6.05, 4.59, 19.21], [7.57, 8.25, 20.1], [6.05, 5.94, 20.64], [7.57, 6.88, 21.51], [6.05, 7.84, 22.35], [7.56, 5.63, 23.03], [6.03, 4.55, 23.86], [7.59, 8.41, 24.72], [0.95, 2.78, 38.1], [0.04, 4.61, 37.38], [1.4, 4.15, 35.68], [8.66, 3.24, 34.83], [0.95, 2.78, 33.16], [0.04, 4.61, 32.33], [1.41, 4.15, 30.64], [8.67, 3.23, 29.83], [0.95, 2.77, 28.09], [0.05, 4.61, 27.56], [1.86, 5.53, 38.1], [0.95, 7.36, 37.38], [2.31, 6.91, 35.68], [0.49, 5.99, 34.83], [1.86, 5.53, 33.16], [0.95, 7.36, 32.33], [2.31, 6.9, 30.64], [0.5, 5.98, 29.85], [1.87, 5.53, 28.1], [0.95, 7.36, 27.56], [2.77, 8.28, 38.1], [1.86, 0.94, 37.38], [3.22, 0.48, 35.68], [1.4, 8.74, 34.83], [2.77, 8.28, 33.16], [1.86, 0.94, 32.33], [3.22, 0.48, 30.64], [1.41, 8.74, 29.84], [2.77, 8.28, 28.09], [1.87, 0.94, 27.53], [7.31, 3.69, 38.1], [6.4, 5.53, 37.38], [7.76, 5.07, 35.68], [5.94, 4.15, 34.83], [7.31, 3.69, 33.16], [6.4, 5.53, 32.33], [7.76, 5.07, 30.64], [5.95, 4.15, 29.83], [7.31, 3.69, 28.09], [6.41, 5.53, 27.53], [8.21, 6.45, 38.1], [7.3, 8.28, 37.38], [8.67, 7.82, 35.68], [6.85, 6.91, 34.83], [8.21, 6.45, 33.16], [7.31, 8.28, 32.33], [8.67, 7.82, 30.64], [6.85, 6.9, 29.84], [8.22, 6.44, 28.1], [7.31, 8.28, 27.58], [0.04, 0.03, 38.1], [8.21, 1.86, 37.38], [0.5, 1.4, 35.68], [7.76, 0.48, 34.83], [0.04, 0.03, 33.16], [8.22, 1.86, 32.33], [0.5, 1.4, 30.64], [7.76, 0.48, 29.84], [0.06, 0.03, 28.1], [8.22, 1.85, 27.53], [3.67, 1.86, 38.1], [2.76, 3.7, 37.38], [4.13, 3.24, 35.68], [2.31, 2.32, 34.83], [3.67, 1.86, 33.16], [2.77, 3.69, 32.33], [4.13, 3.23, 30.64], [2.31, 2.32, 29.84], [3.68, 1.86, 28.1], [2.77, 3.69, 27.57], [4.58, 4.61, 38.1], [3.67, 6.45, 37.38], [5.04, 5.99, 35.68], [3.22, 5.07, 34.83], [4.58, 4.61, 33.16], [3.68, 6.45, 32.33], [5.04, 5.98, 30.63], [3.22, 5.07, 29.84], [4.6, 4.62, 28.09], [3.67, 6.44, 27.53], [5.49, 7.36, 38.1], [4.58, 0.03, 37.38], [5.94, 8.74, 35.68], [4.12, 7.82, 34.83], [5.49, 7.36, 33.16], [4.58, 0.03, 32.33], [5.95, 8.74, 30.64], [4.13, 7.82, 29.83], [5.49, 7.35, 28.09], [4.59, 0.02, 27.56], [6.4, 0.94, 38.1], [5.49, 2.78, 37.38], [6.85, 2.32, 35.68], [5.03, 1.4, 34.83], [6.4, 0.94, 33.16], [5.49, 2.78, 32.33], [6.85, 2.32, 30.64], [5.04, 1.4, 29.85], [6.41, 0.95, 28.1], [5.49, 2.77, 27.55]], "relaxed_positions_A": [[9.08, 1.64, 6.7], [1.51, 2.24, 7.68], [9.08, 3.31, 8.53], [1.51, 0.95, 9.14], [9.08, 0.0, 10.02], [1.51, 3.66, 10.91], [0.0, 1.37, 11.43], [1.51, 2.29, 12.33], [0.0, 3.2, 13.23], [1.51, 0.9, 13.72], [0.0, 0.0, 14.62], [1.51, 3.68, 15.53], [0.0, 1.39, 16.01], [1.51, 2.29, 16.92], [0.0, 3.2, 17.82], [1.51, 0.9, 18.3], [0.0, 0.0, 19.21], [1.51, 3.66, 20.11], [9.08, 1.36, 20.65], [1.51, 2.31, 21.54], [9.08, 3.27, 22.39], [1.52, 1.03, 23.04], [0.01, 9.11, 23.83], [1.51, 3.84, 24.77], [9.08, 6.22, 6.7], [1.51, 6.82, 7.68], [9.08, 7.89, 8.53], [1.51, 5.54, 9.14], [9.08, 4.59, 10.02], [1.51, 8.25, 10.91], [0.0, 5.96, 11.43], [1.51, 6.88, 12.33], [0.0, 7.78, 13.23], [1.51, 5.49, 13.72], [0.0, 4.59, 14.62], [1.51, 8.27, 15.53], [0.0, 5.97, 16.01], [1.51, 6.88, 16.92], [0.0, 7.78, 17.82], [1.51, 5.49, 18.3], [0.0, 4.59, 19.21], [1.51, 8.24, 20.1], [9.08, 5.94, 20.65], [1.51, 6.88, 21.52], [0.0, 7.85, 22.36], [1.5, 5.63, 23.04], [9.07, 4.53, 23.87], [1.52, 8.42, 24.75], [3.03, 1.64, 6.7], [4.54, 2.24, 7.68], [3.03, 3.31, 8.53], [4.54, 0.95, 9.14], [3.03, 0.0, 10.02], [4.54, 3.66, 10.91], [3.03, 1.37, 11.43], [4.54, 2.29, 12.33], [3.03, 3.2, 13.23], [4.54, 0.9, 13.72], [3.03, 0.0, 14.62], [4.54, 3.68, 15.53], [3.03, 1.39, 16.01], [4.54, 2.29, 16.92], [3.03, 3.2, 17.82], [4.54, 0.9, 18.3], [3.03, 0.0, 19.21], [4.54, 3.66, 20.11], [3.03, 1.36, 20.66], [4.54, 2.31, 21.54], [3.03, 3.27, 22.4], [4.54, 1.04, 23.06], [3.04, 9.1, 23.84], [4.53, 3.96, 24.85], [3.03, 6.22, 6.7], [4.54, 6.82, 7.68], [3.03, 7.89, 8.53], [4.54, 5.54, 9.14], [3.03, 4.59, 10.02], [4.54, 8.25, 10.91], [3.03, 5.96, 11.43], [4.54, 6.88, 12.33], [3.03, 7.78, 13.23], [4.54, 5.49, 13.72], [3.03, 4.59, 14.62], [4.54, 8.27, 15.53], [3.03, 5.97, 16.01], [4.54, 6.88, 16.92], [3.03, 7.78, 17.82], [4.54, 5.49, 18.3], [3.03, 4.59, 19.21], [4.54, 8.24, 20.09], [3.02, 5.94, 20.64], [4.54, 6.88, 21.52], [3.03, 7.85, 22.36], [4.54, 5.61, 23.01], [3.02, 4.55, 23.86], [4.55, 8.37, 24.72], [6.05, 1.64, 6.7], [7.57, 2.24, 7.68], [6.05, 3.31, 8.53], [7.57, 0.95, 9.14], [6.05, 0.0, 10.02], [7.57, 3.66, 10.91], [6.05, 1.37, 11.43], [7.57, 2.29, 12.33], [6.05, 3.2, 13.23], [7.57, 0.9, 13.72], [6.05, 0.0, 14.62], [7.57, 3.68, 15.53], [6.05, 1.39, 16.01], [7.57, 2.29, 16.92], [6.05, 3.2, 17.82], [7.57, 0.9, 18.3], [6.05, 0.0, 19.21], [7.56, 3.66, 20.11], [6.05, 1.36, 20.66], [7.56, 2.31, 21.54], [6.05, 3.27, 22.41], [7.57, 1.03, 23.04], [6.06, 9.1, 23.83], [7.55, 3.87, 24.82], [6.05, 6.22, 6.7], [7.57, 6.82, 7.68], [6.05, 7.89, 8.53], [7.57, 5.54, 9.14], [6.05, 4.59, 10.02], [7.57, 8.25, 10.91], [6.05, 5.96, 11.43], [7.57, 6.88, 12.33], [6.05, 7.78, 13.23], [7.57, 5.49, 13.72], [6.05, 4.59, 14.62], [7.57, 8.27, 15.53], [6.05, 5.97, 16.01], [7.57, 6.88, 16.92], [6.05, 7.78, 17.82], [7.57, 5.49, 18.3], [6.05, 4.59, 19.21], [7.57, 8.24, 20.1], [6.06, 5.94, 20.64], [7.57, 6.88, 21.52], [6.06, 7.85, 22.35], [7.56, 5.62, 23.04], [6.04, 4.56, 23.88], [7.58, 8.41, 24.74], [0.95, 2.77, 38.09], [0.04, 4.61, 37.37], [1.4, 4.15, 35.67], [8.67, 3.23, 34.81], [0.95, 2.77, 33.15], [0.04, 4.61, 32.31], [1.4, 4.15, 30.63], [8.67, 3.23, 29.8], [0.95, 2.77, 28.09], [0.05, 4.61, 27.49], [1.86, 5.53, 38.09], [0.95, 7.36, 37.37], [2.31, 6.9, 35.67], [0.49, 5.98, 34.81], [1.86, 5.53, 33.15], [0.95, 7.36, 32.31], [2.31, 6.9, 30.63], [0.5, 5.98, 29.81], [1.86, 5.53, 28.1], [0.93, 7.36, 27.52], [2.77, 8.28, 38.09], [1.86, 0.94, 37.37], [3.22, 0.48, 35.67], [1.4, 8.74, 34.81], [2.77, 8.28, 33.15], [1.86, 0.94, 32.31], [3.22, 0.48, 30.63], [1.41, 8.74, 29.81], [2.77, 8.28, 28.1], [1.87, 0.94, 27.48], [7.31, 3.69, 38.09], [6.4, 5.53, 37.37], [7.76, 5.07, 35.67], [5.94, 4.15, 34.81], [7.31, 3.69, 33.15], [6.4, 5.53, 32.31], [7.76, 5.07, 30.63], [5.95, 4.15, 29.8], [7.31, 3.69, 28.08], [6.4, 5.53, 27.46], [8.21, 6.44, 38.09], [7.31, 8.28, 37.37], [8.67, 7.82, 35.67], [6.85, 6.9, 34.81], [8.21, 6.44, 33.15], [7.31, 8.28, 32.31], [8.67, 7.82, 30.64], [6.86, 6.9, 29.81], [8.21, 6.44, 28.1], [7.3, 8.28, 27.54], [0.04, 0.02, 38.09], [8.21, 1.86, 37.37], [0.5, 1.4, 35.67], [7.76, 0.48, 34.81], [0.04, 0.02, 33.15], [8.22, 1.86, 32.31], [0.5, 1.4, 30.63], [7.76, 0.48, 29.82], [0.05, 0.03, 28.1], [8.22, 1.85, 27.47], [3.67, 1.86, 38.09], [2.77, 3.69, 37.37], [4.13, 3.23, 35.67], [2.31, 2.32, 34.81], [3.67, 1.86, 33.15], [2.77, 3.69, 32.31], [4.13, 3.23, 30.63], [2.31, 2.32, 29.81], [3.67, 1.86, 28.1], [2.77, 3.69, 27.52], [4.58, 4.61, 38.09], [3.67, 6.44, 37.37], [5.04, 5.98, 35.67], [3.22, 5.07, 34.81], [4.58, 4.61, 33.15], [3.68, 6.44, 32.31], [5.04, 5.98, 30.63], [3.22, 5.07, 29.81], [4.59, 4.61, 28.09], [3.66, 6.45, 27.47], [5.49, 7.36, 38.09], [4.58, 0.02, 37.37], [5.94, 8.74, 35.67], [4.13, 7.82, 34.81], [5.49, 7.36, 33.15], [4.58, 0.02, 32.31], [5.94, 8.74, 30.64], [4.13, 7.82, 29.81], [5.48, 7.35, 28.1], [4.6, 0.02, 27.52], [6.4, 0.94, 38.09], [5.49, 2.77, 37.37], [6.85, 2.32, 35.67], [5.03, 1.4, 34.81], [6.4, 0.94, 33.15], [5.49, 2.77, 32.31], [6.86, 2.32, 30.63], [5.04, 1.4, 29.82], [6.4, 0.95, 28.1], [5.49, 2.77, 27.51]], "largest_force_eV_per_A": 0.053}, "run_times": ["structure search with the learned potential PET-MAD and D3 (244 atoms): 528 s on 16 vCPUs (AMD EPYC).", "r²SCAN+rVV10 potentials and edges of a bulk crystal in our DFT code (6 atoms): 3 s on 16 vCPUs (AMD EPYC).", "HSE06 band edges of a bulk crystal in our DFT code (6 atoms): 5 s on 16 vCPUs (Intel Xeon).", "r²SCAN+rVV10 relaxation of a slab in our DFT code, 3 runs (100 to 244 atoms): 64 to 369 s each on 16 vCPUs (AMD EPYC, Intel Xeon).", "r²SCAN+rVV10 single point of a slab in our DFT code (244 atoms): 347 s on 60 vCPUs (Intel Xeon).", "r²SCAN+rVV10 single point of a slab in our DFT code, 2 runs (100 to 144 atoms): 120 to 133 s each on 16 vCPUs (AMD EPYC, Intel Xeon)."]}